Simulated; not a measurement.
{"series": "Defects on a site of Hf in zircon-type HfSiO4, at the charge 0", "what_changes": "the guest", "about": "These values are gathered from the members' own records, and the series may have further members that aren't given here. A pair of members is compared in the methods that have both. The methods disagree on it if two put it in opposite orders, each by more than any stated margin, and it's otherwise too close to tell if one is within that margin. Signs are counted likewise. A percentage is null where the mean size is within the margin. Agreement between methods doesn't show that they're right.", "quantities": [{"quantity": "the relaxation volume, in Å³", "methods_and_checks": ["Plane-wave PAW DFT, from supercells' stresses, with each method on its own lattice. Against measurements, and as a share of their mean size, HSE06 missed the volumes of 12 dopants in Si, Ge, GaAs and diamond by 20% on average, the pressure shifts of 16 levels in Si, Ge, GaAs and InP by 19%, and the traceless dipoles of 6 defects in Si and diamond by 26%, with every clear sign right. Most of those levels' shifts are largely the band's own. No other host was checked, and so no oxide or nitride."], "members": [{"member": "Bi on a site of Hf", "HSE06": 8.0, "DD-r²SCAN": 7.3, "r²SCAN": 8.7}, {"member": "Co on a site of Hf", "HSE06": -3.1, "DD-r²SCAN": -3.3, "r²SCAN": -5.3}, {"member": "Fe on a site of Hf", "HSE06": -2.1, "DD-r²SCAN": -2.2, "r²SCAN": -2.7}, {"member": "Ge on a site of Hf", "HSE06": -8.6, "DD-r²SCAN": -9.0, "r²SCAN": -8.2, "HSEsol": -8.6}, {"member": "La on a site of Hf", "HSE06": 18.5, "DD-r²SCAN": 18.6, "HSEsol": 17.8}, {"member": "Mn on a site of Hf", "HSE06": -6.1, "DD-r²SCAN": -6.4, "r²SCAN": -6.0}, {"member": "Ni on a site of Hf", "HSE06": 2.3, "DD-r²SCAN": 1.3, "r²SCAN": 1.3}, {"member": "Si on a site of Hf", "HSE06": -8.6, "DD-r²SCAN": -9.4, "r²SCAN": -11.9}, {"member": "Sn on a site of Hf", "HSE06": -1.4, "DD-r²SCAN": -1.8, "r²SCAN": -1.0, "HSEsol": -1.4}, {"member": "Ti on a site of Hf", "HSE06": -6.9, "DD-r²SCAN": -6.9, "r²SCAN": -6.3}, {"member": "Y on a site of Hf", "HSE06": 9.9, "DD-r²SCAN": 9.9, "HSEsol": 9.4}, {"member": "Zn on a site of Hf", "HSE06": 3.1, "DD-r²SCAN": 1.9, "r²SCAN": 2.1}, {"member": "a vacancy of Hf", "HSE06": 3.9, "DD-r²SCAN": 2.3, "r²SCAN": 2.5}, {"member": "vanadium on a site of Hf", "HSE06": -7.7, "DD-r²SCAN": -7.8, "r²SCAN": -7.0}], "agreement": {"margin": 0.7, "all methods": {"on_each_member's_sign": {"agree": 14, "disagree": 0}, "on_each_pair's_order": {"agree": 84, "disagree": 0, "too_close_to_tell": 7}}, "DD-r²SCAN against HSE06": {"on_each_member's_sign": {"agree": 14, "disagree": 0}, "on_each_pair's_order": {"agree": 86, "disagree": 0, "too_close_to_tell": 5}, "mean_difference": -0.479, "mean_absolute_difference_as_percent_of_the_mean_size": 7.6, "mean_absolute_difference_in_changes_between_members_as_percent_of_their_mean_size": 6.3}, "r²SCAN against HSE06": {"on_each_member's_sign": {"agree": 12, "disagree": 0}, "on_each_pair's_order": {"agree": 60, "disagree": 0, "too_close_to_tell": 6}, "mean_difference": -0.55, "mean_absolute_difference_as_percent_of_the_mean_size": 20.1, "mean_absolute_difference_in_changes_between_members_as_percent_of_their_mean_size": 22.2}, "HSEsol against HSE06": {"on_each_member's_sign": {"agree": 4, "disagree": 0}, "on_each_pair's_order": {"agree": 6, "disagree": 0}, "mean_difference": -0.3, "mean_absolute_difference_as_percent_of_the_mean_size": 3.1, "mean_absolute_difference_in_changes_between_members_as_percent_of_their_mean_size": 2.8}}}]}